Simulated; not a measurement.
{"material": "amorphous Mg₅₀Si₅₀ oxynitride with 12% N", "family": "silicate, aluminate and oxynitride glasses", "design": {"Al": 0, "Mg": 50, "Sr": 0, "La": 0, "Y": 0, "Sc": 0, "Ta": 0, "Ti": 0, "nitrogen": 12}, "nominal_atomic_percent": {"Mg": 20.7, "Si": 20.7, "O": 51.56, "N": 7.03}, "method": "One small cell of this glass, which a learned potential quenched from the melt. r²SCAN in the DFT code relaxed the atoms without spin, in a cell whose volume the potential had set, and HSE06 was run on the result. A gap lies between a cell's highest filled and lowest empty levels at Γ, so tail and defect states count. The formation energy is from the elements' crystals and O₂ and N₂ molecules, with no correction. The quench is many orders of magnitude faster than any real melt's, and the glass has no hydrogen or pores, so a deposited film may be denser or lighter. This composition may crystallise, unmix or lose nitrogen when it is really melted.", "check_against_measurements": "None of these values has been checked against measurements.", "atoms_in_the_cell": {"Mg": 17, "N": 6, "O": 42, "Si": 17}, "shows_crystalline_order": false, "formation_energy_ev_per_atom": -2.676, "r2scan_gap_ev": 3.811, "hse06_gap_ev": 4.75, "relaxation": {"converged": true, "steps": 6, "energy_change_ev": -0.078, "largest_force_left_ev_per_angstrom": 0.057}, "structure_from_the_learned_potential": {"cubic_cell_side_angstrom": 10.02, "positions_angstrom": {"Mg": [[0.081, 9.055, 3.921], [3.182, 5.101, 8.86], [0.635, 1.407, 6.083], [7.139, 9.887, 2.346], [6.853, 7.822, 4.9], [1.324, 7.813, 8.587], [2.084, 1.35, 3.472], [5.406, 2.228, 3.267], [4.899, 7.601, 9.796], [5.637, 1.939, 9.616], [3.766, 7.188, 7.19], [8.059, 2.517, 7.732], [9.24, 7.18, 1.225], [6.659, 4.599, 5.308], [3.23, 0.718, 8.325], [2.406, 7.536, 1.059], [4.118, 8.283, 3.335]], "N": [[6.369, 3.745, 2.212], [6.289, 0.376, 6.255], [1.55, 3.339, 0.158], [3.402, 1.311, 0.301], [5.462, 6.211, 1.184], [9.935, 6.968, 7.454]], "O": [[3.852, 8.243, 5.333], [8.648, 9.154, 1.384], [1.279, 6.865, 5.135], [5.988, 6.023, 4.078], [5.286, 9.035, 8.458], [7.887, 6.004, 2.27], [0.148, 4.611, 5.944], [7.852, 8.679, 7.772], [5.359, 2.807, 5.22], [0.948, 4.902, 3.417], [7.137, 1.049, 8.715], [8.512, 4.039, 3.992], [5.017, 5.772, 8.053], [6.231, 8.193, 2.966], [3.803, 0.291, 3.073], [8.331, 9.226, 4.769], [0.791, 2.515, 4.494], [0.237, 7.408, 2.88], [6.335, 4.049, 9.601], [9.53, 3.345, 8.91], [7.126, 1.22, 3.785], [3.032, 7.008, 9.313], [4.033, 4.024, 0.449], [4.695, 2.029, 7.825], [2.538, 8.992, 7.416], [3.164, 2.772, 2.563], [7.474, 6.575, 6.185], [2.316, 5.697, 7.168], [3.603, 0.865, 5.908], [7.026, 4.067, 7.163], [9.078, 3.782, 1.44], [0.888, 8.575, 0.326], [5.725, 0.869, 1.39], [0.751, 0.261, 2.453], [0.285, 5.825, 0.273], [7.569, 6.227, 8.736], [8.71, 1.539, 6.116], [4.014, 8.723, 1.171], [1.49, 9.868, 5.079], [1.432, 1.634, 7.869], [2.755, 6.884, 2.871], [0.006, 1.011, 10.005]], "Si": [[0.11, 3.957, 4.449], [7.931, 4.311, 2.449], [5.542, 4.556, 0.98], [0.09, 9.812, 1.052], [7.658, 0.658, 5.209], [2.858, 9.416, 5.858], [6.631, 9.76, 7.867], [4.169, 0.299, 1.45], [0.866, 6.0, 6.486], [2.98, 2.825, 0.979], [6.304, 6.567, 2.583], [5.041, 1.629, 6.282], [6.479, 5.079, 8.294], [0.07, 4.261, 0.264], [8.276, 7.108, 7.492], [0.721, 2.18, 9.187], [1.359, 6.474, 3.56]]}}, "structure_relaxed_by_dft": {"cubic_cell_side_angstrom": 10.02, "positions_angstrom": {"Mg": [[0.082, 9.074, 3.94], [3.224, 5.098, 8.829], [0.64, 1.452, 6.062], [7.135, 9.906, 2.322], [6.909, 7.825, 4.868], [1.327, 7.826, 8.589], [2.077, 1.354, 3.433], [5.366, 2.235, 3.29], [4.908, 7.612, 9.776], [5.666, 1.931, 9.624], [3.751, 7.155, 7.136], [8.062, 2.523, 7.728], [9.247, 7.165, 1.244], [6.673, 4.627, 5.308], [3.239, 0.75, 8.311], [2.442, 7.514, 1.047], [4.108, 8.29, 3.331]], "N": [[6.315, 3.753, 2.229], [6.303, 0.388, 6.278], [1.516, 3.296, 0.227], [3.377, 1.292, 0.307], [5.42, 6.228, 1.192], [9.951, 6.927, 7.463]], "O": [[3.855, 8.266, 5.333], [8.63, 9.134, 1.354], [1.308, 6.837, 5.149], [5.99, 6.043, 4.089], [5.34, 9.06, 8.495], [7.865, 5.989, 2.249], [0.151, 4.587, 5.921], [7.896, 8.689, 7.775], [5.354, 2.815, 5.233], [0.915, 4.919, 3.389], [7.177, 1.061, 8.729], [8.475, 4.042, 3.996], [5.035, 5.784, 8.021], [6.241, 8.197, 2.953], [3.812, 0.304, 3.07], [8.34, 9.248, 4.775], [0.768, 2.509, 4.431], [0.183, 7.421, 2.934], [6.341, 4.072, 9.605], [9.527, 3.315, 8.937], [7.095, 1.213, 3.786], [3.038, 6.996, 9.296], [4.028, 4.011, 0.423], [4.729, 2.048, 7.852], [2.547, 8.995, 7.419], [3.19, 2.786, 2.575], [7.49, 6.592, 6.174], [2.323, 5.641, 7.16], [3.608, 0.884, 5.964], [7.032, 4.074, 7.162], [9.033, 3.738, 1.451], [0.879, 8.519, 0.361], [5.714, 0.869, 1.373], [0.737, 0.249, 2.435], [0.266, 5.793, 0.303], [7.567, 6.244, 8.726], [8.711, 1.558, 6.102], [4.02, 8.725, 1.171], [1.511, 9.893, 5.077], [1.439, 1.689, 7.853], [2.717, 6.914, 2.874], [0.021, 0.939, 9.956]], "Si": [[0.096, 3.958, 4.418], [7.889, 4.296, 2.452], [5.525, 4.573, 0.977], [0.08, 9.776, 1.046], [7.65, 0.665, 5.208], [2.871, 9.437, 5.87], [6.674, 9.769, 7.888], [4.17, 0.294, 1.45], [0.877, 5.962, 6.487], [2.983, 2.811, 0.994], [6.291, 6.569, 2.585], [5.061, 1.647, 6.308], [6.487, 5.089, 8.287], [0.051, 4.235, 0.3], [8.294, 7.111, 7.483], [0.724, 2.166, 9.201], [1.33, 6.487, 3.568]]}}, "run_times": ["a learned potential's quench at 7 K/ps in LAMMPS, 4 melts to a run, 4 runs (401 atoms): 3,483 to 4,405 s each on 4 vCPUs (AMD EPYC, Intel Xeon).", "a learned potential's quench of 6 small cells in LAMMPS (82 atoms): 287 s on 4 vCPUs (AMD EPYC).", "r²SCAN relaxation, 6 runs (82 atoms): 17 to 128 s each on 16 vCPUs (AMD EPYC, Intel Xeon).", "r²SCAN single point, 6 runs (82 atoms): 5 to 15 s each on 16 vCPUs (AMD EPYC, Intel Xeon).", "HSE06 single point, 6 runs (82 atoms): 13 to 41 s each on 16 vCPUs (AMD EPYC, Intel Xeon)."]}